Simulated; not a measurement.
{"formula": "Y3BiO7", "space_group": "P-1", "property": "orbital make-up of the electronic states", "method": {"name": "r²SCAN, with Löwdin's projections of the states", "program": "our DFT code", "known_error": "In our tests on 61 crystals, our DFT code and VASP agreed within 0.05 eV on a centre and 1 point on a share nine times in ten, but another choice of orbitals often changes a share by 10 to 60% of itself, and typically moves a centre by 0.1 eV, or by 0.3 for an early metal's d and 0.7 for a metal's p."}, "notes": ["Our DFT code projects the states on free atoms' orbitals, made orthogonal by Löwdin's method, and our own script averages over energy, so counts and shares are approximate.", "A shell's centre is the mean energy of the middle 80% of its filled states, over all its element's atoms, and its marks are the means around their 10% and 90% points. Its count includes its share of the bonds, so a formally empty shell has one too.", "What a shell has below the lowest energy that is counted, as in the 2s bands of N, O and F, is left out, so its count can be short.", "Energies are from the valence-band top, and states are counted down to −12 eV, or −17 for Bi 6s. A shell may have gaps between its marks, so its centre is a mean and needn't be a level. Weight in a distant band can pull a mark far out, and the centre too.", "The shares of the highest filled and the lowest empty state are means over any states that are degenerate with them. Those within 0.3 eV can differ, since a flatter band nearby can outweigh that state.", "The rest of the states lies in shells that aren't named, such as most elements' outer s, or in no orbital, as between the atoms. Most metals' empty p shells aren't projected on, so their neighbours' counts and shares take in part of that weight.", "The d shell of Y is wide enough to take in part of the neighbours' states, so its weight in the filled states can be too high.", "These states are calculated without spin–orbit coupling, which would split Bi 6p.", "The remaining notes are on the crystal's structure and ground state.", "The gap in r²SCAN is typically 20 to 30% too narrow, by our tests."], "caution": "The crystal's structure or ground state is in some doubt; see the notes after the results.", "values": {"filled_shells": {"Y 4d": {"electrons_per_atom": 1.1, "centre_eV": -2.19, "lower_mark_eV": -3.8, "upper_mark_eV": -0.9}, "Bi 6s": {"electrons_per_atom": 1.0, "centre_eV": -8.7, "lower_mark_eV": -9.3, "upper_mark_eV": -7.0}, "Bi 6p": {"electrons_per_atom": 1.1, "centre_eV": -4.05, "lower_mark_eV": -5.0, "upper_mark_eV": -2.5}, "O 2p": {"electrons_per_atom": 4.9, "centre_eV": -1.8, "lower_mark_eV": -3.9, "upper_mark_eV": -0.5}}, "shares_within_0.3_eV_of_the_valence_band_top_percent": {"O 2p": 94, "Y 4d": 3, "the rest": 3}, "shares_within_0.3_eV_of_the_conduction_band_bottom_percent": {"O 2p": 53, "Bi 6s": 28, "Y 4d": 4, "the rest": 15}, "shares_of_the_highest_filled_state_percent": {"O 2p": 95, "Y 4d": 1, "the rest": 3}, "shares_of_the_lowest_empty_state_percent": {"O 2p": 49, "Bi 6s": 26, "Y 4d": 3, "the rest": 22}}, "structure": {"cell": {"a": 6.497, "b": 6.487, "c": 7.644, "alpha": 73.1, "beta": 89.68, "gamma": 81.31}, "sites": [["Y", "2i", 0.2651, 0.4767, 0.3871], ["Y", "2i", 0.271, 0.463, 0.8827], ["Y", "2i", 0.462, 0.9945, 0.2516], ["Bi", "1a", 0, 0, 0], ["Bi", "1b", 0, 0, 0.5], ["O", "2i", 0.0672, 0.6516, 0.6206], ["O", "2i", 0.0741, 0.6709, 0.0364], ["O", "2i", 0.1208, 0.9013, 0.2755], ["O", "2i", 0.2964, 0.0711, 0.5145], ["O", "2i", 0.2996, 0.0759, 0.9517], ["O", "2i", 0.4436, 0.3516, 0.1671], ["O", "2i", 0.4545, 0.3624, 0.6554]], "relaxed_in": "r²SCAN", "starting_structure": "a guess, made by putting other elements into another crystal's structure, and relaxing or resizing it with learned potentials"}, "ground_state": {"method": "r²SCAN", "program": "our DFT code", "energy_above_hull_meV_per_atom": 0, "magnetic_order": "none"}, "notes_on_the_results": {"notes": ["The remaining notes are on the crystal's structure and ground state.", "Learned potentials relaxed some other structures of this formula and put them higher, and DFT didn't calculate them, so one may still be lower."]}, "run_times": {"this_property": ["Our DFT code, r²SCAN single point with density of states (22 atoms, 4×4×4 k-mesh, 648-point k-mesh for the density of states): 85 s on 16 vCPUs (Intel Xeon)."]}}